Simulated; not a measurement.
{"formula": "FrSr2Nb3O10", "space_group": "P4/mmm", "property": "Bader charges", "method": {"name": "r²SCAN, with Bader's analysis of the density", "program": "our DFT code", "known_error": "In our tests on over 100 crystals, our DFT code's and VASP's mean charges of an element differed by 0.01 e in the median, and by about 0.3 e at most, in perchlorates, where our DFT code's match a calculation with all the electrons."}, "notes": ["Sites are numbered by element in the order of the structure's list, and are given only where an element's atoms differ by 0.05 e or more.", "A Bader charge is not an oxidation state: in a salt it's usually smaller, and in an alloy it also counts how the atoms share the space.", "Our own script averages the atoms' charges, and gives any maximum of the density on a bond between two like atoms of a non-metal or metalloid to those atoms.", "The values leave out spin–orbit coupling.", "The remaining notes are on the crystal's structure and ground state.", "Nearly all the compounds of Fr from which the hull is built are copies of like elements' compounds, so a missing competing phase is likelier than usual.", "The gap in r²SCAN is typically 20 to 30% too narrow, by our tests."], "structure": {"cell": {"a": 3.949, "c": 15.52}, "sites": [["Fr", "1a", 0, 0, 0], ["Sr", "2g", 0, 0, 0.3572], ["Nb", "1d", 0.5, 0.5, 0.5], ["Nb", "2h", 0.5, 0.5, 0.2203], ["O", "2e", 0, 0.5, 0.5], ["O", "2h", 0.5, 0.5, 0.1068], ["O", "2h", 0.5, 0.5, 0.3745], ["O", "4i", 0, 0.5, 0.2464]], "relaxed_in": "r²SCAN", "starting_structure": "a guess, made by putting other elements into another crystal's structure, with its cell estimated from like compounds, by learned potentials and a fit to DFT's volumes"}, "values": {"mean_charges_e": {"Fr": 0.91, "Sr": 1.64, "Nb": 2.84, "O": -1.27}, "charges_of_unlike_sites_e": {"Nb1": 2.87, "Nb2": 2.82, "O1": -1.32, "O2": -1.1, "O3": -1.34, "O4": -1.3}, "mean_basin_volumes_Å3": {"Fr": 37.4, "Sr": 15.9, "Nb": 9.2, "O": 14.5}}, "ground_state": {"method": "r²SCAN", "program": "our DFT code", "energy_above_hull_meV_per_atom": 0, "magnetic_order": "none"}, "run_times": {"this_property": ["Our DFT code, r²SCAN single point with Bader charges (16 atoms, 196 k-points): 31 s on 4 vCPUs (Intel Xeon)."]}}